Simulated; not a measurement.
{"formula": "ZrNb3O6", "space_group": "R-3", "property": "elastic stiffness", "method": {"name": "r²SCAN, from the stresses under strains of about 1% with the atoms relaxed, at 0 K", "program": "dft", "known_error": "In our tests of r²SCAN on semiconductors and insulators without moments, the bulk modulus was typically 6% from the measured one (167 crystals), and the shear modulus 4%, mostly too high (57)."}, "notes": ["The constants are the independent ones, in Voigt's notation, with x along a and y in the plane of a and b.", "The first three moduli are a polycrystal's, as Hill's means of Reuss's and Voigt's bounds, and they give the sound speeds and the Debye temperature. The hydrostatic bulk modulus is a single crystal's, in the limit of zero pressure. The minimum conductivity is Cahill's estimate of what vibrations alone would carry in the same solid fully disordered, at high temperature, and isn't the crystal's.", "An elastically stable crystal can still have unstable vibrations.", "The remaining notes are on the crystal's structure and ground state.", "The gap in r²SCAN is typically 20 to 30% too narrow, by our tests."], "structure": {"cell": {"a": 8.179, "c": 14.559}, "sites": [["Zr", "6c", 0, 0, 0.2232], ["Nb", "18f", 0.0217, 0.2094, 0.4224], ["O", "18f", 0.0219, 0.2042, 0.6722], ["O", "18f", 0.0799, 0.503, 0.8302]], "relaxed_in": "r²SCAN", "starting_structure": "a guess, made by putting other elements into another crystal's structure, and relaxing or resizing it with learned potentials"}, "values": {"bulk_modulus_GPa": 147, "shear_modulus_GPa": 65.3, "young_modulus_GPa": 171, "poisson_ratio": 0.31, "elastically_stable": true, "elastic_constants_GPa": {"C11": 234, "C12": 114, "C13": 102, "C33": 226, "C44": 82.7, "C14": 22.3, "C15": -15.8}, "density_g_per_cm3": 5.5, "hydrostatic_bulk_modulus_GPa": 147, "bulk_modulus_bounds_GPa": [147, 148], "shear_modulus_bounds_GPa": [60.4, 70.2], "universal_anisotropy_index": 0.82, "bulk_over_shear_modulus": 2.26, "young_moduli_along_x_y_z_GPa": [146, 146, 166], "linear_compressibilities_along_x_y_z_per_TPa": [2.14, 2.14, 2.5], "longitudinal_sound_speed_km_per_s": 6.53, "transverse_sound_speed_km_per_s": 3.44, "mean_sound_speed_km_per_s": 3.85, "debye_temperature_K": 475, "minimum_lattice_thermal_conductivity_W_per_m_K": 1.3}, "ground_state": {"method": "r²SCAN", "program": "dft", "energy_above_hull_meV_per_atom": 0, "magnetic_order": "none"}, "run_times": {"this_property": ["r²SCAN relaxation in a fixed cell for the elastic constants, 5 runs (20 atoms, 81 k-points): from 8 s (2 steps) to 39 s (5 steps) on 16 vCPUs (AMD EPYC), summing to 2.0 min."]}}